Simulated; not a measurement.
{"formula": "CsCmTe2", "space_group": "R-3m", "property": "orbital make-up of the electronic states", "method": {"name": "r²SCAN+rVV10, with Löwdin's projections of the states", "program": "our DFT code", "known_error": "In our tests on 61 crystals, our DFT code and VASP agreed within 0.05 eV on a centre and 1 point on a share nine times in ten, but another choice of orbitals often changes a share by 10 to 60% of itself, and typically moves a centre by 0.1 eV, or by 0.3 for an early metal's d and 0.7 for a metal's p."}, "notes": ["Our DFT code projects the states on free atoms' orbitals, made orthogonal by Löwdin's method, and our own script averages over energy, so counts and shares are approximate.", "A shell's centre is the mean energy of the middle 80% of its filled states, over all its element's atoms, and its marks are the means around their 10% and 90% points. Its count includes its share of the bonds, so a formally empty shell has one too.", "Energies are from the valence-band top, and states are counted down to −12 eV, or −17 for Cs 5p, Cm 6d, Te 5s and Te 5p. A shell may have gaps between its marks, so its centre is a mean and needn't be a level. Weight in a distant band can pull a mark far out, and the centre too.", "In reality the 5f states of Cm are much changed by spin–orbit coupling and by correlation, which are left out, so their figures are only a rough guide.", "The shares of the highest filled and the lowest empty state are means over any states that are degenerate with them. Those within 0.3 eV can differ, since a flatter band nearby can outweigh that state.", "The rest of the states lies in shells that aren't named, such as most elements' outer s, or in no orbital, as between the atoms. Most metals' empty p shells aren't projected on, so their neighbours' counts and shares take in part of that weight.", "The empty d shell of Cs isn't projected on, so the other atoms' shares take in part of that weight.", "The d shell of Cm is wide enough to take in part of the neighbours' states, so its weight in the filled states can be too high.", "These states are calculated without spin–orbit coupling, which would split Cs 5p and Te 5p.", "The remaining notes are on the crystal's structure and ground state.", "Nearly all the compounds of Cm from which the hull is built are copies of like elements' compounds, so a missing competing phase is likelier than usual.", "The gap in r²SCAN+rVV10 is typically 20 to 30% too narrow, by our tests.", "With spin–orbit coupling a gap in r²SCAN+rVV10 is usually too narrow, so it needn't be nearer the real one than the gap without.", "r²SCAN+rVV10 can choose the wrong magnetic order, or give one to a crystal that really has none."], "structure": {"cell": {"a": 4.579, "c": 26.592}, "sites": [["Cs", "3a", 0, 0, 0], ["Cm", "3b", 0, 0, 0.5], ["Te", "6c", 0, 0, 0.2314]], "relaxed_in": "r²SCAN+rVV10", "starting_structure": "a guess, made by putting other elements into another crystal's structure, with its cell estimated from like compounds, by learned potentials and a fit to DFT's volumes"}, "values": {"filled_shells": {"Cs 5p": {"electrons_per_atom": 6.0, "centre_eV": -8.61, "lower_mark_eV": -9.0, "upper_mark_eV": -8.4}, "Cm 6d": {"electrons_per_atom": 1.9, "centre_eV": null, "lower_mark_eV": null, "upper_mark_eV": -1.1}, "Cm 5f": {"electrons_per_atom": 7.1, "centre_eV": -3.11, "lower_mark_eV": -3.2, "upper_mark_eV": -2.7}, "Te 5s": {"electrons_per_atom": 1.7, "centre_eV": -10.07, "lower_mark_eV": -10.4, "upper_mark_eV": -8.9}, "Te 5p": {"electrons_per_atom": 4.8, "centre_eV": -1.51, "lower_mark_eV": -2.8, "upper_mark_eV": -0.6}}, "shares_within_0.3_eV_of_the_valence_band_top_percent": {"Te 5p": 85, "Cm 5f": 9, "Cm 6d": 4, "the rest": 2}, "shares_within_0.3_eV_of_the_conduction_band_bottom_percent": {"Cm 6d": 54, "Cm 5f": 23, "Te 5p": 5, "the rest": 19}, "shares_of_the_highest_filled_state_percent": {"Te 5p": 87, "Cm 5f": 11, "the rest": 1}, "shares_of_the_lowest_empty_state_percent": {"Cm 6d": 70, "Te 5p": 5, "the rest": 25}}, "ground_state": {"method": "r²SCAN+rVV10", "program": "our DFT code", "energy_above_hull_meV_per_atom": 0, "magnetic_order": "antiferromagnetic"}, "notes_on_the_results": {"notes": ["Part of Cm 6d lies far down, among the s bands, which pull its lower mark down to −10.0 eV, and can pull its centre too, which comes out at −2.63 eV, so neither is given as a value.", "The highest energy at which Cs 5p holds most of the states is −8.20 eV, and the next band begins 4.85 eV above that."]}, "run_times": {"this_property": ["Our DFT code, r²SCAN+rVV10 single point with density of states (8 atoms, 144 k-points, 1,183-point k-mesh for the density of states, spin-polarised): 2.1 min on 16 vCPUs (Intel Xeon)."]}}